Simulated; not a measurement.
{"material": "P-3m1 Ac₂O₃(0001) on R-3m NaErS₂(0001)", "family": "junctions of semiconductors and insulators", "design": {"substrate": "NaErS2", "film": "Ac2O3", "fit": 1}, "method": "One abrupt interface between two stoichiometric slabs in vacuum, at 0 K, with the film strained to the substrate. Indices are on the axes of each space group's standard setting. Each crystal was relaxed beforehand in r²SCAN+rVV10 in VASP. The learned potential PET-MAD ranked its faces and endings, and with D3 chose the arrangement, and but for magnetic metals and some other magnets set the film's thinning and inner displacements and each slab's far face, which DFT holds as they are. r²SCAN+rVV10 in our DFT code (PAW, 480 eV, dipole correction) relaxed up to 6 Å on each side of the interface, and the same atoms of each slab alone, for up to three pairs of endings. The values are those of the pair with the highest work of separation less the cost of its two cuts, which is the potential's less what the bare slabs gain in DFT. Band edges are those of the unstrained bulk crystals in HSE06, plus any spin–orbit shift from r²SCAN in VASP, lined up by the atoms' potentials in each slab's middle, and followed to the interface along any field there.", "check_against_measurements": {"summary": "The valence offsets were compared with published measurements on 103 pairs, whatever face was measured, and the conduction offsets on 40, many of them derived from measured gaps. They were 0.91 and 0.93 eV off (root mean square). Half of the valence offsets were within 0.38 eV, but 19 missed by over 1 eV, and the worst by 3.9 eV. Sorted afterwards, those with a face that is said to be made neutral by a partly filled plane, or with a warning of a field, did no better than predicting no change, and those with a gap of over 6 eV were about 1.2 eV off. The work and the dipole are unchecked. About a fifth of the library was added after this comparison: most of its magnets, ordered alloys and semimetals, every crystal of over 24 atoms, and those with Pr, Nd or a noble gas.", "properties": {"valence offset": {"bar": "missed, with a mean error in a change of 0.92 eV, against a bar of 0.35 and 1.76 for predicting no change", "least_change_taken_as_resolved": "0.95 eV"}, "conduction offset": {"bar": "missed, with a mean error in a change of 0.70 eV, against a bar of 0.35 and 1.42 for predicting no change", "least_change_taken_as_resolved": "0.95 eV"}}}, "known_limit": "Where our DFT code holds a lanthanide's 4f shell in the core, it uses pslibrary's PAW files with an added f projector. That projector was set by agreement with VASP, so a repeat in VASP isn't wholly independent.", "warnings": ["The 4f electrons of Er are held in the core, as for a trivalent atom, by pslibrary's PAW files with an added f projector that was set by agreement with VASP.", "Nothing tests how far the two crystals would react in time, or whether this interface could be grown. Other faces, endings or oxygen contents can give very different values."], "caution": "Some of these results are doubtful; see the notes after them.", "substrate": {"formula": "NaErS2", "space_group": "R-3m", "lattice_lengths_A": [3.914, 3.914, 19.637], "face": "(0001)", "cells_in_the_ending": 2, "outer_planes_before_relaxing": "Na, S₂ at 1.8 Å", "on_the_relaxed_bare_face": "each element's outermost atom lies at a depth of 0.0 Å for Na, 1.4 Å for S and 2.9 Å for Er", "hse06_gap_eV": 3.14, "r2scan_rvv10_gap_without_spin_orbit_coupling_eV": 2.64, "spin_orbit_coupling_included": true, "bare_ionisation_energy_eV": 3.64, "bare_electron_affinity_eV": 0.5}, "film": {"formula": "Ac2O3", "space_group": "P-3m1", "lattice_lengths_A": [4.085, 4.085, 6.266], "face": "(0001)", "cells_in_the_ending": 1, "outer_planes_before_relaxing": "O, Ac at 0.7 Å, O at 2.2 Å", "on_the_relaxed_bare_face": "each element's outermost atom lies at a depth of 0.0 Å for O and 0.7 Å for Ac", "note": "The lattice lengths are the unstrained crystal's, and the bare levels the strained film's.", "hse06_gap_eV": 4.88, "r2scan_rvv10_gap_without_spin_orbit_coupling_eV": 4.04, "spin_orbit_coupling_included": true, "bare_ionisation_energy_eV": 6.31, "bare_electron_affinity_eV": 1.43}, "fit": "2 cells of Ac₂O₃(0001) on 2 of NaErS₂(0001), with [11-20] along [11-20], in 26.5 Å² and 54 atoms; the film is strained by −4.2% and −4.2% in the plane and +4.8% along its normal", "values": {"valence_offset_eV": -1.54, "conduction_offset_eV": 0.2, "work_of_separation_J_per_m2": 0.53, "shortest_distance_across_A": 2.17, "interface_dipole_eV": 1.13, "alignment": "straddling (type I), with the lower conduction edge in NaErS₂ and the higher valence edge in NaErS₂"}, "standard_errors": {}, "definitions": {"valence_offset_eV": "The film's valence edge less the substrate's.", "conduction_offset_eV": "The film's conduction edge less the substrate's.", "work_of_separation_J_per_m2": "The energy to part the interface into two relaxed slabs, with the film still strained.", "shortest_distance_across_A": "The shortest distance between an atom of the substrate and one of the film.", "interface_dipole_eV": "How far joining raises the film's levels against the substrate's, from where a common vacuum level puts them."}, "search": ["the learned potential PET-MAD, with D3's dispersion, relaxed 32 placings, and has a work of separation of 0.93 J/m² for this one", "NaErS₂(0001) is made neutral by a partly filled outer plane, and ends, before relaxing and in 2 cells of its face, in Na, S₂ at 1.8 Å", "Ac₂O₃ ends, before relaxing and in one cell of its face, in O, Ac at 0.7 Å, O at 2.2 Å", "the potential has no spin, and was given Y in place of Er"], "other_endings": [], "bonding": "shortest distance across 2.17 Å (O–Na, the film's atom first); contacts within 1.17 times their covalent radii and 0.7 Å of both atoms' shortest: O–Na 3.8 per nm² at 2.17 Å", "structure": {"cell_A": [[-1.957, 3.39, 0.0], [-5.871, -3.39, 0.0], [0.0, 0.0, 51.84]], "symbols": "Na S S Er Er S S Na Na S S Er Er S S Na Na S S Er Er S S Na O Ac O Ac O O Ac O Ac O O Ac O Ac O O Ac O Ac O O Ac O Ac O O Ac O Ac O", "substrate_atoms": 24, "positions_from_the_learned_potential_A": [[-3.94, -0.02, 6.8], [-5.87, -1.13, 8.22], [-1.96, -1.13, 8.16], [-1.94, 1.14, 9.7], [-3.94, -2.27, 9.75], [-3.9, 0.01, 11.25], [-0.02, -0.01, 11.26], [-3.91, 2.26, 13.03], [-5.87, -1.13, 13.03], [-5.87, 1.13, 14.81], [-1.96, 1.13, 14.81], [-1.96, 3.39, 16.31], [-3.91, -0.0, 16.31], [-3.91, 2.26, 17.8], [-5.87, -1.13, 17.8], [-1.96, 1.13, 19.58], [-5.87, 1.13, 19.58], [-3.9, 0.01, 21.41], [-1.97, 3.38, 21.36], [-5.9, -1.15, 22.87], [-3.88, 2.27, 22.91], [-1.91, 1.16, 24.51], [-5.93, 1.1, 24.4], [-3.95, -0.02, 25.51], [-5.67, 1.24, 45.04], [-3.72, 0.11, 44.37], [-1.76, -1.02, 42.72], [-5.67, 1.24, 41.17], [-3.72, 0.11, 40.38], [-5.67, 1.24, 38.64], [-3.72, 0.11, 37.87], [-1.76, -1.02, 36.26], [-5.67, 1.25, 34.65], [-3.71, 0.12, 33.88], [-5.68, 1.24, 32.12], [-3.7, 0.12, 31.37], [-3.71, 2.38, 29.84], [-5.68, 1.24, 28.36], [-3.75, 0.09, 27.63], [-1.76, 1.24, 45.04], [-7.63, 0.11, 44.37], [-5.68, -1.02, 42.72], [-1.75, 1.24, 41.17], [-7.63, 0.11, 40.38], [-1.76, 1.24, 38.64], [-7.63, 0.11, 37.87], [-5.67, -1.02, 36.26], [-1.76, 1.25, 34.65], [-5.67, -3.27, 33.88], [-1.75, 1.25, 32.16], [-7.65, 0.1, 31.34], [-5.67, -1.01, 29.85], [-1.72, 1.27, 27.98], [-7.57, 0.15, 27.6]], "relaxed_positions_A": [[-3.94, -0.02, 6.8], [-5.87, -1.13, 8.22], [-1.96, -1.13, 8.16], [-1.94, 1.14, 9.7], [-3.94, -2.27, 9.75], [-3.9, 0.01, 11.25], [-0.02, -0.01, 11.26], [-3.91, 2.26, 13.03], [-5.87, -1.13, 13.03], [-5.87, 1.13, 14.81], [-1.96, 1.13, 14.81], [-1.96, 3.39, 16.31], [-3.91, 0.0, 16.31], [-3.91, 2.26, 17.8], [-5.87, -1.13, 17.8], [-1.96, 1.13, 19.58], [-5.87, 1.13, 19.58], [-3.92, -0.0, 21.37], [-1.96, 3.39, 21.34], [-5.9, -1.15, 22.85], [-3.9, 2.27, 22.86], [-1.94, 1.14, 24.39], [-5.9, 1.11, 24.32], [-3.96, -0.02, 25.62], [-5.63, 1.26, 45.5], [-3.67, 0.13, 44.82], [-1.72, -0.99, 43.18], [-5.62, 1.27, 41.62], [-3.67, 0.14, 40.84], [-5.63, 1.27, 39.1], [-3.67, 0.14, 38.33], [-1.72, -0.99, 36.72], [-5.62, 1.27, 35.11], [-3.67, 0.14, 34.33], [-5.62, 1.27, 32.5], [-3.65, 0.15, 31.77], [-3.65, 2.41, 30.13], [-5.63, 1.27, 28.66], [-3.72, 0.11, 27.78], [-1.71, 1.26, 45.5], [-7.59, 0.13, 44.82], [-5.63, -0.99, 43.18], [-1.71, 1.27, 41.62], [-7.58, 0.14, 40.84], [-1.71, 1.27, 39.1], [-7.58, 0.14, 38.33], [-5.63, -0.99, 36.72], [-1.71, 1.27, 35.11], [-5.62, -3.25, 34.33], [-1.71, 1.27, 32.55], [-7.6, 0.13, 31.74], [-5.64, -1.0, 30.14], [-1.69, 1.28, 28.32], [-7.52, 0.18, 27.83]], "largest_force_eV_per_A": 0.06}, "notes_on_the_results": {"warnings": ["NaErS₂'s bare levels, and so the dipole, are those of its partly filled plane, and may be far from a real surface's. So may the line-up, where the crystals hardly bond.", "In the slab of Ac₂O₃, the elements' potentials have shifted from the bulk's by amounts that differ by 0.41 eV, and their mean places its edges."]}, "run_times": ["structure search with the learned potential PET-MAD and D3 (54 atoms): 132 s on 16 vCPUs (AMD EPYC).", "r²SCAN+rVV10 potentials and edges of a bulk crystal in our DFT code (4 atoms): 5 s on 16 vCPUs (AMD EPYC).", "HSE06 band edges of a bulk crystal in our DFT code, 2 runs (4 to 5 atoms): 14 to 62 s each on 16 vCPUs (AMD EPYC).", "r²SCAN+rVV10 potentials and edges of a bulk crystal in our DFT code (5 atoms): 3 s on 16 vCPUs (AMD EPYC).", "r²SCAN+rVV10 relaxation of a slab in our DFT code, 2 runs (30 to 54 atoms): 105 to 820 s each on 16 vCPUs (AMD EPYC).", "r²SCAN+rVV10 single point of a slab in our DFT code, 2 runs (30 to 54 atoms): 56 to 117 s each on 16 vCPUs (AMD EPYC).", "r²SCAN+rVV10 relaxation of a slab in our DFT code (24 atoms): 39 s on 16 vCPUs (AMD EPYC).", "r²SCAN+rVV10 single point of a slab in our DFT code (24 atoms): 19 s on 16 vCPUs (AMD EPYC)."]}